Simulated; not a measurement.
{"material": "amorphous Si₇₁Sc₂₉ oxynitride with 11% N", "family": "silicate, aluminate and oxynitride glasses", "design": {"Al": 0, "Mg": 0, "Sr": 0, "La": 0, "Y": 0, "Sc": 29, "Ta": 0, "Ti": 0, "nitrogen": 11}, "nominal_atomic_percent": {"Si": 25.74, "Sc": 10.51, "O": 56.73, "N": 7.01}, "method": "One small cell of this glass, which a learned potential quenched from the melt. r²SCAN in the DFT code relaxed the atoms without spin, in a cell whose volume the potential had set, and HSE06 was run on the result. A gap lies between a cell's highest filled and lowest empty levels at Γ, so tail and defect states count. The formation energy is from the elements' crystals and O₂ and N₂ molecules, with no correction. The quench is many orders of magnitude faster than any real melt's, and the glass has no hydrogen or pores, so a deposited film may be denser or lighter. This composition may crystallise, unmix or lose nitrogen when it is really melted.", "check_against_measurements": "None of these values has been checked against measurements.", "atoms_in_the_cell": {"N": 6, "O": 45, "Sc": 8, "Si": 21}, "shows_crystalline_order": false, "formation_energy_ev_per_atom": -2.851, "r2scan_gap_ev": 3.712, "hse06_gap_ev": 4.915, "relaxation": {"converged": true, "steps": 8, "energy_change_ev": -0.164, "largest_force_left_ev_per_angstrom": 0.046}, "structure_from_the_learned_potential": {"cubic_cell_side_angstrom": 10.278, "positions_angstrom": {"N": [[3.547, 0.156, 9.218], [6.996, 2.464, 3.929], [2.826, 7.536, 9.35], [7.092, 3.361, 1.033], [4.16, 7.594, 1.687], [1.967, 4.358, 1.648]], "O": [[3.11, 8.803, 3.776], [0.188, 6.867, 9.915], [8.336, 7.502, 3.37], [5.786, 10.193, 0.474], [0.498, 9.978, 2.422], [8.117, 6.797, 0.838], [6.131, 6.537, 6.908], [7.27, 2.232, 6.759], [9.017, 1.264, 1.182], [5.398, 0.128, 3.452], [9.927, 5.676, 2.354], [9.069, 3.529, 5.409], [6.355, 0.241, 5.674], [3.99, 5.254, 0.122], [8.72, 10.22, 7.094], [6.594, 4.49, 5.808], [3.212, 6.092, 3.944], [1.833, 4.957, 9.131], [0.999, 6.532, 7.377], [3.085, 0.852, 1.545], [9.356, 9.12, 0.389], [2.781, 2.714, 9.95], [1.255, 4.377, 4.995], [7.375, 5.183, 3.059], [7.95, 8.008, 5.727], [0.991, 0.681, 10.238], [2.14, 2.706, 7.042], [4.206, 8.763, 7.228], [5.37, 2.178, 9.363], [5.476, 7.349, 9.628], [6.287, 0.049, 8.191], [0.88, 1.755, 4.915], [8.081, 10.108, 3.863], [5.267, 7.656, 4.303], [8.409, 7.825, 8.597], [8.03, 2.517, 9.25], [2.85, 0.37, 5.586], [10.222, 8.868, 4.971], [5.017, 4.042, 2.71], [9.822, 3.723, 0.549], [6.322, 4.44, 8.562], [1.467, 9.188, 7.75], [3.424, 2.703, 4.682], [10.158, 3.214, 3.04], [4.117, 4.824, 6.985]], "Sc": [[4.457, 9.442, 5.313], [1.417, 9.975, 4.106], [4.43, 9.727, 1.818], [6.783, 6.55, 4.943], [9.951, 8.584, 7.128], [3.181, 4.208, 3.404], [2.147, 4.687, 6.874], [6.365, 8.081, 8.147]], "Si": [[2.426, 1.949, 5.674], [5.678, 4.993, 7.181], [8.437, 6.247, 2.32], [10.152, 0.107, 1.013], [2.976, 8.989, 8.339], [3.896, 7.381, 3.336], [2.68, 4.264, 0.127], [2.56, 1.139, 0.037], [8.688, 8.71, 4.446], [0.18, 3.248, 4.618], [5.231, 0.568, 9.41], [6.731, 0.743, 4.083], [6.573, 3.22, 9.616], [1.454, 6.58, 8.943], [4.123, 6.912, 0.122], [7.496, 3.154, 5.443], [8.609, 2.652, 0.507], [7.309, 0.647, 7.012], [6.551, 3.691, 2.634], [9.061, 7.66, 10.077], [0.33, 4.265, 1.869]]}}, "structure_relaxed_by_dft": {"cubic_cell_side_angstrom": 10.278, "positions_angstrom": {"N": [[3.576, 0.149, 9.191], [7.004, 2.456, 3.924], [2.842, 7.536, 9.305], [7.076, 3.315, 1.02], [4.11, 7.627, 1.655], [1.972, 4.358, 1.646]], "O": [[3.06, 8.768, 3.813], [0.229, 6.898, 9.977], [8.287, 7.457, 3.442], [5.839, 10.242, 0.44], [0.527, 10.058, 2.442], [8.142, 6.821, 0.88], [6.07, 6.513, 6.89], [7.279, 2.2, 6.746], [9.048, 1.296, 1.16], [5.374, 0.159, 3.437], [9.955, 5.705, 2.407], [9.06, 3.529, 5.417], [6.337, 0.236, 5.654], [3.998, 5.263, 0.115], [8.718, 10.191, 7.053], [6.567, 4.459, 5.809], [3.228, 6.064, 3.935], [1.82, 4.97, 9.126], [0.917, 6.59, 7.416], [3.14, 0.841, 1.502], [9.406, 9.137, 0.422], [2.834, 2.729, 9.949], [1.253, 4.365, 5.045], [7.381, 5.161, 3.044], [7.801, 8.03, 5.752], [1.029, 0.698, 10.234], [2.106, 2.668, 7.068], [4.219, 8.755, 7.196], [5.413, 2.179, 9.274], [5.484, 7.366, 9.606], [6.31, 0.0, 8.172], [0.879, 1.754, 4.912], [8.051, 10.077, 3.849], [5.239, 7.664, 4.252], [8.445, 7.838, 8.642], [8.081, 2.566, 9.238], [2.821, 0.361, 5.581], [10.157, 8.817, 5.007], [5.032, 4.038, 2.722], [9.789, 3.796, 0.578], [6.338, 4.47, 8.578], [1.487, 9.223, 7.738], [3.416, 2.723, 4.721], [10.161, 3.236, 3.05], [4.103, 4.759, 7.015]], "Sc": [[4.421, 9.444, 5.289], [1.374, 9.944, 4.131], [4.495, 9.754, 1.766], [6.704, 6.544, 4.917], [10.019, 8.567, 7.172], [3.197, 4.188, 3.411], [2.132, 4.621, 6.907], [6.408, 8.036, 8.13]], "Si": [[2.415, 1.94, 5.682], [5.653, 4.968, 7.191], [8.456, 6.246, 2.354], [10.189, 0.146, 1.012], [3.004, 8.996, 8.317], [3.847, 7.37, 3.295], [2.679, 4.278, 0.124], [2.599, 1.148, 0.015], [8.614, 8.693, 4.502], [0.181, 3.247, 4.631], [5.256, 0.569, 9.367], [6.717, 0.738, 4.073], [6.6, 3.217, 9.587], [1.446, 6.592, 8.949], [4.116, 6.923, 0.104], [7.494, 3.141, 5.448], [8.626, 2.684, 0.498], [7.303, 0.601, 6.986], [6.554, 3.673, 2.616], [9.096, 7.671, 10.122], [0.342, 4.293, 1.889]]}}, "run_times": ["a learned potential's quench at 7 K/ps in LAMMPS, 4 melts to a run, 4 runs (400 atoms): 3,263 to 3,825 s each on 4 vCPUs (AMD EPYC).", "a learned potential's quench of 6 small cells in LAMMPS (80 atoms): 218 s on 4 vCPUs (AMD EPYC).", "r²SCAN relaxation, 6 runs (80 atoms): 21 to 178 s each on 16 vCPUs (AMD EPYC, Intel Xeon).", "r²SCAN single point, 6 runs (80 atoms): 6 to 24 s each on 16 vCPUs (AMD EPYC, Intel Xeon).", "HSE06 single point, 6 runs (80 atoms): 14 to 49 s each on 16 vCPUs (AMD EPYC, Intel Xeon)."]}